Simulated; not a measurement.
{"formula": "Cr3Rh2N", "space_group": "P4_132", "property": "magnetic ground state among collinear orders", "method": {"name": "r²SCAN", "program": "dft", "known_error": "On metals of V to Ni other than oxides and halides in our tests, it told rightly whether a magnet has a net moment or is an antiferromagnet in 82 of 96, made strong magnets' net moments 14% too large on average, and gave moments to 13 of 22 that have no magnetic order. Its competing phases and elements may have used any of our builds. Put on one zero, their energies agreed within 0.13 meV per atom in nine of ten, but about one magnetic run in fifty ended in another state."}, "notes": ["The moments are spins alone, and a site's is that within a sphere whose radius is about 0.4 of its atom's shortest bond.", "Plain r²SCAN's moments in the antiferromagnetic metals that we tested were about right where the measured ones are large, but 1 to 2 μB too high where those are about 2 μB or less. Plain r²SCAN also gives moments, small or large, to many metals that have no magnetic order."], "caution": "Some of these results are doubtful; see the notes after them.", "structure": {"cell": {"a": 6.64}, "sites": [["Cr", "12d", 0.125, 0.2114, 0.4614], ["Rh", "8c", 0.0673, 0.0673, 0.0673], ["N", "4a", 0.375, 0.375, 0.375]], "relaxed_in": "r²SCAN", "starting_structure": "a guess, made by putting other elements into a known structure and scaling its cell"}, "values": {"magnetic_order": "antiferromagnetic", "kind_of_order_is_decided_in_this_method": true, "net_moment_μB_per_formula_unit": 0.0, "site_moments_μB": {"Cr": [2.47, -2.47, 2.38, -2.38, 2.33, -2.33], "Rh": [0.15, -0.15, 0.0], "N": [0.08, -0.08]}, "list_of_orders": [{"order": "the ground state's order (spins opposed in 2/3 of the Cr–Cr pairs at 2.66 Å, 1/3 at 3.40 Å, 1/3 at 4.05 Å, none at 4.72 Å and 2/3 at 4.74 Å)", "energy_meV_per_magnetic_atom": -373}, {"order": "spins opposed in 2/3 of the Cr–Cr pairs at 2.66 Å, 1/3 at 3.40 Å, 2/3 at 4.05 Å, 1/3 at 4.72 Å and half at 4.74 Å", "energy_meV_per_magnetic_atom": -370}, {"order": "spins opposed in 2/3 of the Cr–Cr pairs at 2.66 Å, none at 3.40 Å, 2/3 at 4.05 Å, 2/3 at 4.72 Å and 2/3 at 4.74 Å", "energy_meV_per_magnetic_atom": -362}, {"order": "spins opposed in 2/3 of the Cr–Cr pairs at 2.66 Å, 1/3 at 3.40 Å, 2/3 at 4.05 Å, 1/3 at 4.72 Å and 1/3 at 4.74 Å", "energy_meV_per_magnetic_atom": -358}, {"order": "spins opposed in 1/3 of the Cr–Cr pairs at 2.66 Å, 1/3 at 3.40 Å, all at 4.05 Å, 1/3 at 4.72 Å and half at 4.74 Å", "energy_meV_per_magnetic_atom": -336}, {"order": "parallel spins", "energy_meV_per_magnetic_atom": 0}]}, "ground_state": {"method": "r²SCAN", "program": "dft", "energy_above_hull_meV_per_atom": 155}, "notes_on_the_results": {"notes": ["By their coarse meshes of k-points, the list's energies can be several meV off.", "Spins are opposed in 2/3 of the Cr–Cr pairs at 2.66 Å and in 2/3 at 2.84 Å. The pairs that N bridges at over 140° are Cr–N–Cr at 4.05 Å (157°), 1/3 opposed.", "This is the lowest state found from 51 collinear starts. The list's distances and energies, per Cr, are from rougher runs with fewer k-points, on one structure close to the final one. With the two compared states relaxed and with the full k-points, this state lies 374 meV per Cr below parallel spins. The list leaves out further states, from −343 up.", "By our own fit to the orders' energies, the couplings compete. So a non-collinear order, which this search leaves out, is likely to be lower.", "Parallel spins gain 10.6 meV per Cr when they are relaxed from the opposed order's symmetrised structure and larger moments. That shifts atoms by up to 0.05 Å, and the gain includes any tilts or other moves that come with it. The comparison of the orders is with that state.", "In its magnetic order, a distortion strains the crystal by up to 0.2% and shifts atoms by up to 0.07 Å, which is averaged out in the structure that is given. Before that averaging, 1/3 of Cr has 2 N at 2.10 Å, 1/3 has 2 N at 2.03 and 2.06 Å and 1/3 has 2 N at 2.04 and 2.08 Å."]}}